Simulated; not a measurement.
{"material": "Im-3m W(110) on C2/m GaTe(20-1)", "family": "metals on semiconductors and insulators", "design": {"substrate": "GaTe", "film": "W", "fit": 1}, "method": "One abrupt interface between two stoichiometric slabs in vacuum, at 0 K, with the film strained to the substrate. Indices are on the axes of each space group's standard setting. Each crystal was relaxed beforehand in r²SCAN+rVV10 in VASP. The learned potential PET-MAD ranked its faces and endings, and with D3 chose the arrangement, and but for magnetic metals and some other magnets set the film's thinning and inner displacements and each slab's far face, which DFT holds as they are. r²SCAN+rVV10 in our DFT code (PAW, 480 eV, dipole correction) relaxed up to 6 Å on each side of the interface, and the same atoms of each slab alone, for up to three pairs of endings. The values are those of the pair with the highest work of separation less the cost of its two cuts, which is the potential's less what the bare slabs gain in DFT. Band edges are those of the unstrained bulk crystals in HSE06, plus any spin–orbit shift from r²SCAN in VASP, lined up by the atoms' potentials in each slab's middle, and followed to the interface along any field there.", "check_against_measurements": {"summary": "The barriers were compared with published measurements on 249 pairs, whatever face was measured and with a pair's two barriers related by its measured gap, and were 0.45 eV off for electrons and 0.53 for holes (root mean square), with the largest misses on wide gaps. Their differences between two substrates under one metal beat predicting none, though for electrons only narrowly without the gaps of over 5 eV, but those between two metals on one substrate didn't: they were 0.44 eV off against 0.38, though 70% of those measured at 0.2 eV or more had the right sign. The works were compared with those of 62 pairs, mostly from liquid drops on ceramics or glass and then raised by 28% (the median by which the solid metals' calculated surface energies exceed their liquids' measured surface tensions), and were 0.76 J/m² too high on average, most of all on nitrides, SiC and diamond, and their differences were worse than predicting none (1.04 against 0.54 J/m²). The dipole is unchecked. Where two metals' barriers were calculated to differ by 0.65 eV or more, the measured difference was typically a third of that, so a ranking of metals is the calculation's, and may not hold in real contacts. The 25 electron barriers that were calculated at 0.6 eV or less, with 1.5 eV or more for holes, were 0.5 eV too low on average. About a fifth of the library was added after this comparison: most of its magnets, ordered alloys and semimetals, every crystal of over 24 atoms, and those with Pr, Nd or a noble gas. Eleven electron barriers with those metals, seven of them Cr's, were then 0.77 eV off, or 0.43 without Cr on BN, which was 2.2 eV too low. Three more were stopped unfinished.", "properties": {"electron barrier": {"bar": "missed, with an error in a change of substrate of 0.63 eV, against a bar of 0.40 and 1.31 for predicting no change", "least_change_taken_as_resolved": "0.65 eV"}, "hole barrier": {"bar": "missed, with an error in a change of substrate of 0.80 eV, against a bar of 0.40 and 1.71 for predicting no change", "least_change_taken_as_resolved": "0.8 eV"}}, "failed": {"a barrier's change between two metals on one substrate": "an error of 0.44 eV, against a bar of 0.40 and 0.38 for predicting no change", "work of separation": "an error in a change of 1.04 J/m², against a bar of 0.45 and 0.54 for predicting no change"}}, "warnings": ["Nothing tests how far the two crystals would react in time, or whether this interface could be grown. Other faces, endings or oxygen contents can give very different values."], "caution": "Some of these results are doubtful; see the notes after them.", "substrate": {"formula": "GaTe", "space_group": "C2/m", "lattice_lengths_A": [17.613, 4.071, 10.493], "face": "(20-1)", "cells_in_the_ending": 1, "outer_planes_before_relaxing": "Te, Te₂ at 0.8 Å, Ga₂ at 1.5 Å, Ga at 2.4 Å", "on_the_relaxed_bare_face": "each element's outermost atom lies at a depth of 0.0 Å for Te and 1.3 Å for Ga", "hse06_gap_eV": 1.65, "r2scan_rvv10_gap_without_spin_orbit_coupling_eV": 1.33, "spin_orbit_coupling_included": true, "bare_ionisation_energy_eV": 5.04, "bare_electron_affinity_eV": 3.39}, "film": {"formula": "W", "space_group": "Im-3m", "lattice_lengths_A": [3.159, 3.159, 3.159], "face": "(110)", "cells_in_the_ending": 1, "outer_planes_before_relaxing": "W, W at 2.2 Å", "note": "The lattice lengths are the unstrained crystal's, and the bare levels the strained film's.", "bare_work_function_eV": 5.03}, "fit": "14 cells of W(110) on 2 of GaTe(20-1), with [1-1-5] along [010], in 96.4 Å² and 156 atoms; the film is strained by +1.1% and −3.4% in the plane and +1.1% along its normal", "values": {"electron_barrier_eV": 1.13, "hole_barrier_eV": 0.52, "work_of_separation_J_per_m2": 1.52, "shortest_distance_across_A": 2.63, "interface_dipole_eV": 0.52}, "standard_errors": {}, "definitions": {"electron_barrier_eV": "The substrate's conduction edge less the Fermi level.", "hole_barrier_eV": "The Fermi level less the substrate's valence edge.", "work_of_separation_J_per_m2": "The energy to part the interface into two relaxed slabs, with the film still strained.", "shortest_distance_across_A": "The shortest distance between an atom of the substrate and one of the film.", "interface_dipole_eV": "How far joining raises the film's levels against the substrate's, from where a common vacuum level puts them."}, "search": ["the learned potential PET-MAD, with D3's dispersion, relaxed 32 placings, and has a work of separation of 1.48 J/m² for this one", "GaTe ends, before relaxing and in one cell of its face, in Te, Te₂ at 0.8 Å, Ga₂ at 1.5 Å, Ga at 2.4 Å"], "other_endings": [], "bonding": "shortest distance across 2.63 Å (W–Te, the film's atom first); contacts within 1.17 times their covalent radii and 0.7 Å of both atoms' shortest: W–Te 19.7 per nm² at 2.63–3.46 Å, W–Ga 12.4 per nm² at 2.73–3.23 Å", "structure": {"cell_A": [[-8.142, 0.0, 0.0], [2.036, -11.842, 0.0], [0.0, 0.0, 46.08]], "symbols": "Te Te Te Ga Ga Ga Ga Ga Ga Te Te Te Te Te Te Ga Ga Ga Ga Ga Ga Te Te Te Te Te Te Ga Ga Ga Ga Ga Ga Te Te Te Te Te Te Ga Ga Ga Ga Ga Ga Te Te Te Te Te Te Ga Ga Ga Ga Ga Ga Te Te Te Te Te Te Ga Ga Ga Ga Ga Ga Te Te Te W W W W W W W W W W W W W W W W W W W W W W W W W W W W W W W W W W W W W W W W W W W W W W W W W W W W W W W W W W W W W W W W W W W W W W W W W W W W W W W W W W W W", "substrate_atoms": 72, "positions_from_the_learned_potential_A": [[-6.11, -2.72, 6.58], [-6.11, -10.89, 7.31], [-0.0, -6.37, 7.41], [-0.0, -1.63, 7.93], [-6.11, -4.82, 8.19], [-0.01, -10.27, 8.93], [-0.0, -7.94, 9.6], [0.0, -1.55, 10.35], [-6.11, -4.72, 10.61], [-6.11, -0.01, 11.11], [-6.11, -7.31, 11.23], [-0.0, -3.64, 11.97], [-6.11, -10.0, 14.12], [-0.0, -6.33, 14.85], [-6.11, -1.79, 14.97], [-0.0, -8.92, 15.46], [0.0, -0.24, 15.74], [-6.11, -5.72, 16.48], [-6.11, -3.38, 17.14], [-0.0, -8.85, 17.88], [0.0, -0.17, 18.16], [-6.11, -7.3, 18.66], [-0.0, -2.76, 18.77], [-0.0, -10.94, 19.51], [0.0, -5.45, 21.66], [-6.11, -1.78, 22.4], [-6.26, -9.01, 22.25], [-6.11, -4.36, 22.9], [0.02, -7.42, 23.43], [-0.04, -1.51, 24.04], [-6.08, -10.79, 24.23], [-0.76, -3.67, 25.79], [0.2, -6.77, 25.89], [-1.68, -0.89, 26.36], [0.07, -9.58, 25.93], [-5.92, -4.83, 25.78], [-2.04, -2.72, 6.58], [-2.04, -10.89, 7.31], [-4.07, -6.37, 7.41], [-4.07, -1.63, 7.93], [-2.04, -4.82, 8.19], [-4.08, -10.27, 8.93], [-4.07, -7.94, 9.6], [-4.07, -1.55, 10.35], [-2.04, -4.72, 10.61], [-2.04, -0.01, 11.11], [-2.04, -7.31, 11.23], [-4.07, -3.64, 11.97], [-2.04, -10.0, 14.12], [-4.07, -6.33, 14.85], [-2.04, -1.79, 14.97], [-4.07, -8.92, 15.46], [-4.07, -0.24, 15.74], [-2.04, -5.72, 16.48], [-2.04, -3.38, 17.14], [-4.07, -8.85, 17.88], [-4.07, -0.17, 18.16], [-2.04, -7.3, 18.66], [-4.07, -2.76, 18.77], [-4.07, -10.94, 19.51], [-4.07, -5.45, 21.66], [-2.04, -1.78, 22.4], [-2.14, -8.84, 22.59], [-1.93, -4.33, 23.3], [-4.38, -7.52, 23.43], [-4.02, -1.4, 24.09], [-1.88, -10.77, 24.39], [-3.77, -2.83, 26.16], [-4.94, -7.58, 25.96], [-6.48, -1.58, 26.37], [-3.97, -10.14, 26.0], [-2.62, -6.07, 25.93], [-6.65, -1.79, 39.5], [-5.13, -2.21, 37.32], [-6.66, -1.78, 35.08], [-5.13, -2.22, 32.84], [-6.65, -1.8, 30.63], [-5.06, -2.21, 28.52], [-5.63, -11.09, 39.5], [-4.11, -11.51, 37.32], [-5.64, -11.09, 35.08], [-4.12, -11.5, 32.84], [-5.65, -11.08, 30.6], [-4.11, -11.51, 28.39], [-6.65, -8.55, 39.5], [-5.13, -8.97, 37.32], [-6.66, -8.55, 35.08], [-5.13, -8.96, 32.82], [-6.66, -8.54, 30.55], [-5.12, -8.97, 28.34], [0.47, -6.02, 39.5], [-6.15, -6.44, 37.32], [0.47, -6.01, 35.08], [-6.15, -6.43, 32.8], [0.48, -6.0, 30.5], [-6.14, -6.44, 28.23], [-0.54, -3.48, 39.5], [-7.16, -3.9, 37.32], [-0.55, -3.47, 35.08], [-7.16, -3.91, 32.81], [-0.54, -3.5, 30.53], [-7.13, -3.87, 28.19], [-1.56, -0.94, 39.5], [-0.04, -1.36, 37.32], [-1.57, -0.94, 35.08], [-0.04, -1.37, 32.84], [-1.57, -0.94, 30.63], [-0.03, -1.34, 28.46], [-0.54, -10.25, 39.5], [0.98, -10.66, 37.32], [-0.55, -10.24, 35.08], [0.98, -10.65, 32.84], [-0.55, -10.22, 30.59], [0.94, -10.67, 28.35], [-1.56, -7.71, 39.5], [-0.04, -8.13, 37.32], [-1.57, -7.7, 35.08], [-0.04, -8.11, 32.81], [-1.56, -7.69, 30.55], [-0.04, -8.13, 28.33], [-2.58, -5.17, 39.5], [-1.06, -5.59, 37.32], [-2.59, -5.16, 35.08], [-1.05, -5.59, 32.8], [-2.58, -5.17, 30.5], [-1.03, -5.58, 28.21], [-3.6, -2.63, 39.5], [-2.07, -3.05, 37.32], [-3.6, -2.63, 35.08], [-2.07, -3.07, 32.82], [-3.57, -2.67, 30.62], [-2.04, -3.03, 28.29], [-4.61, -0.1, 39.5], [-3.09, -0.51, 37.32], [-4.62, -0.09, 35.08], [-3.09, -0.51, 32.85], [-4.65, -0.07, 30.66], [-3.17, -0.5, 28.53], [-3.6, -9.4, 39.5], [-2.07, -9.82, 37.32], [-3.6, -9.39, 35.08], [-2.08, -9.8, 32.83], [-3.61, -9.39, 30.57], [-2.08, -9.83, 28.38], [-4.61, -6.86, 39.5], [-3.09, -7.28, 37.32], [-4.62, -6.86, 35.08], [-3.09, -7.27, 32.81], [-4.62, -6.84, 30.52], [-3.09, -7.32, 28.34], [-5.63, -4.32, 39.5], [-4.11, -4.74, 37.32], [-5.64, -4.32, 35.08], [-4.11, -4.76, 32.81], [-5.63, -4.34, 30.52], [-4.06, -4.73, 28.2]], "relaxed_positions_A": [[-6.11, -2.72, 6.58], [-6.11, -10.89, 7.31], [-0.0, -6.37, 7.41], [-0.0, -1.63, 7.93], [-6.11, -4.82, 8.19], [-0.01, -10.27, 8.93], [-0.0, -7.94, 9.6], [0.0, -1.55, 10.35], [-6.11, -4.72, 10.61], [-6.11, -0.01, 11.11], [-6.11, -7.31, 11.23], [0.0, -3.64, 11.97], [-6.11, -10.0, 14.12], [0.0, -6.33, 14.85], [-6.11, -1.79, 14.97], [0.0, -8.92, 15.46], [0.0, -0.24, 15.74], [-6.11, -5.72, 16.48], [-6.11, -3.38, 17.14], [0.0, -8.85, 17.88], [0.0, -0.17, 18.16], [-6.11, -7.3, 18.66], [0.0, -2.76, 18.77], [0.0, -10.94, 19.51], [0.0, -5.45, 21.66], [-6.11, -1.78, 22.4], [-6.38, -8.97, 22.26], [-6.12, -4.36, 22.81], [-0.14, -7.38, 23.48], [-0.05, -1.79, 24.1], [-5.87, -10.95, 24.05], [-0.79, -3.72, 25.89], [0.07, -6.67, 25.95], [-1.65, -0.79, 26.39], [0.61, -9.5, 25.91], [-6.14, -4.71, 25.61], [-2.04, -2.72, 6.58], [-2.04, -10.89, 7.31], [-4.07, -6.37, 7.41], [-4.07, -1.63, 7.93], [-2.04, -4.82, 8.19], [-4.08, -10.27, 8.93], [-4.07, -7.94, 9.6], [-4.07, -1.55, 10.35], [-2.04, -4.72, 10.61], [-2.04, -0.01, 11.11], [-2.04, -7.31, 11.23], [-4.07, -3.64, 11.97], [-2.04, -10.0, 14.12], [-4.07, -6.33, 14.85], [-2.04, -1.79, 14.97], [-4.07, -8.92, 15.46], [-4.07, -0.24, 15.74], [-2.04, -5.72, 16.48], [-2.04, -3.38, 17.14], [-4.07, -8.85, 17.88], [-4.07, -0.17, 18.16], [-2.04, -7.3, 18.66], [-4.07, -2.76, 18.77], [-4.07, -10.94, 19.51], [-4.07, -5.45, 21.66], [-2.04, -1.78, 22.4], [-2.21, -8.86, 22.6], [-1.96, -4.34, 23.34], [-4.45, -7.54, 23.45], [-4.01, -1.45, 24.12], [-1.54, -10.77, 24.4], [-3.74, -2.88, 26.21], [-5.16, -7.61, 25.97], [-6.35, -1.35, 26.33], [-3.58, -9.93, 26.16], [-2.82, -5.97, 26.07], [-6.59, -1.77, 39.56], [-5.07, -2.19, 37.39], [-6.59, -1.76, 35.14], [-5.07, -2.2, 32.9], [-6.59, -1.77, 30.67], [-5.04, -2.19, 28.5], [-5.57, -11.07, 39.56], [-4.05, -11.49, 37.39], [-5.58, -11.07, 35.14], [-4.05, -11.49, 32.9], [-5.58, -11.07, 30.64], [-4.03, -11.46, 28.45], [-6.59, -8.54, 39.56], [-5.07, -8.96, 37.39], [-6.59, -8.53, 35.14], [-5.07, -8.94, 32.88], [-6.6, -8.52, 30.61], [-5.08, -8.96, 28.4], [0.54, -6.0, 39.56], [-6.08, -6.42, 37.39], [0.53, -5.99, 35.14], [-6.09, -6.41, 32.87], [0.54, -5.98, 30.57], [-6.08, -6.4, 28.31], [-0.48, -3.46, 39.56], [-7.1, -3.88, 37.39], [-0.49, -3.46, 35.14], [-7.1, -3.89, 32.87], [-0.48, -3.47, 30.58], [-7.07, -3.89, 28.32], [-1.5, -0.92, 39.56], [0.02, -1.34, 37.39], [-1.51, -0.92, 35.14], [0.02, -1.35, 32.89], [-1.51, -0.92, 30.67], [0.07, -1.33, 28.44], [-0.48, -10.23, 39.56], [1.04, -10.65, 37.39], [-0.49, -10.22, 35.14], [1.04, -10.64, 32.89], [-0.48, -10.21, 30.66], [1.0, -10.64, 28.41], [-1.5, -7.69, 39.56], [0.02, -8.11, 37.39], [-1.51, -7.69, 35.14], [0.02, -8.09, 32.88], [-1.5, -7.67, 30.61], [0.01, -8.11, 28.36], [-2.52, -5.15, 39.56], [-0.99, -5.57, 37.39], [-2.52, -5.15, 35.14], [-0.99, -5.57, 32.87], [-2.52, -5.15, 30.57], [-0.99, -5.56, 28.24], [-3.53, -2.62, 39.56], [-2.01, -3.04, 37.39], [-3.54, -2.61, 35.14], [-2.01, -3.05, 32.88], [-3.52, -2.64, 30.66], [-1.98, -3.01, 28.33], [-4.55, -0.08, 39.56], [-3.03, -0.5, 37.39], [-4.56, -0.07, 35.14], [-3.03, -0.5, 32.9], [-4.59, -0.07, 30.71], [-3.08, -0.47, 28.57], [-3.53, -9.38, 39.56], [-2.01, -9.8, 37.39], [-3.54, -9.38, 35.14], [-2.02, -9.79, 32.9], [-3.54, -9.37, 30.64], [-2.0, -9.79, 28.46], [-4.55, -6.85, 39.56], [-3.03, -7.26, 37.39], [-4.56, -6.84, 35.14], [-3.03, -7.26, 32.87], [-4.56, -6.83, 30.59], [-3.04, -7.31, 28.39], [-5.57, -4.31, 39.56], [-4.05, -4.73, 37.39], [-5.58, -4.3, 35.14], [-4.05, -4.74, 32.87], [-5.57, -4.3, 30.6], [-4.01, -4.73, 28.34]], "largest_force_eV_per_A": 0.055}, "notes_on_the_results": {"known_limit": "Against measurements of liquid metals on crystals with a gap, this method's works of separation did worse than predicting no change. They are those of ideal, clean faces, and can be many times the measured ones, above all on diamond, SiC and nitrides. Our DFT code often warns that a k-mesh, which is shifted off Γ, lacks the crystal's symmetry. For 107 bulk crystals with that warning, the HSE06 gaps were within 0.1 eV of VASP's. Its effect on the slabs is untested. ", "warnings": ["The joined cell has rearranged, moving an atom of Ga in GaTe by 2.9 Å, and another search could end elsewhere."]}, "run_times": ["structure search with the learned potential PET-MAD and D3 (156 atoms): 220 s on 16 vCPUs (Intel Xeon).", "r²SCAN+rVV10 potentials and edges of a bulk crystal in our DFT code (12 atoms): 12 s on 16 vCPUs (Intel Xeon).", "HSE06 band edges of a bulk crystal in our DFT code (12 atoms): 23 s on 16 vCPUs (Intel Xeon).", "r²SCAN+rVV10 relaxation of a slab in our DFT code, 3 runs (72 to 156 atoms): 58 to 2,085 s each on 16 vCPUs (AMD EPYC, Intel Xeon).", "r²SCAN+rVV10 single point of a slab in our DFT code (156 atoms): 451 s on 60 vCPUs (Intel Xeon).", "r²SCAN+rVV10 single point of a slab in our DFT code, 2 runs (72 to 84 atoms): 92 to 106 s each on 16 vCPUs (AMD EPYC, Intel Xeon)."]}